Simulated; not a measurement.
{"material": "P4₂/mnm MoO₂(100) on P4/ncc Sr₃SiO₅(110)", "family": "metals on semiconductors and insulators", "design": {"substrate": "Sr3SiO5", "film": "MoO2 P4_2/mnm", "fit": 1}, "method": "One abrupt interface between two stoichiometric slabs in vacuum, at 0 K, with the film strained to the substrate. Indices are on the axes of each space group's standard setting. Each crystal was relaxed beforehand in r²SCAN+rVV10 in VASP. The learned potential PET-MAD ranked its faces and endings, and with D3 chose the arrangement, and but for magnetic metals and some other magnets set the film's thinning and inner displacements and each slab's far face, which DFT holds as they are. r²SCAN+rVV10 in our DFT code (PAW, 480 eV, dipole correction) relaxed up to 6 Å on each side of the interface, and the same atoms of each slab alone, for up to three pairs of endings. The values are those of the pair with the highest work of separation less the cost of its two cuts, which is the potential's less what the bare slabs gain in DFT. Band edges are those of the unstrained bulk crystals in HSE06, plus any spin–orbit shift from r²SCAN in VASP, lined up by the atoms' potentials in each slab's middle, and followed to the interface along any field there.", "check_against_measurements": {"summary": "The barriers were compared with published measurements on 249 pairs, whatever face was measured and with a pair's two barriers related by its measured gap, and were 0.45 eV off for electrons and 0.53 for holes (root mean square), with the largest misses on wide gaps. Their differences between two substrates under one metal beat predicting none, though for electrons only narrowly without the gaps of over 5 eV, but those between two metals on one substrate didn't: they were 0.44 eV off against 0.38, though 70% of those measured at 0.2 eV or more had the right sign. The works were compared with those of 62 pairs, mostly from liquid drops on ceramics or glass and then raised by 28% (the median by which the solid metals' calculated surface energies exceed their liquids' measured surface tensions), and were 0.76 J/m² too high on average, most of all on nitrides, SiC and diamond, and their differences were worse than predicting none (1.04 against 0.54 J/m²). The dipole is unchecked. Where two metals' barriers were calculated to differ by 0.65 eV or more, the measured difference was typically a third of that, so a ranking of metals is the calculation's, and may not hold in real contacts. The 25 electron barriers that were calculated at 0.6 eV or less, with 1.5 eV or more for holes, were 0.5 eV too low on average. About a fifth of the library was added after this comparison: most of its magnets, ordered alloys and semimetals, every crystal of over 24 atoms, and those with Pr, Nd or a noble gas. Eleven electron barriers with those metals, seven of them Cr's, were then 0.77 eV off, or 0.43 without Cr on BN, which was 2.2 eV too low. Three more were stopped unfinished.", "properties": {"electron barrier": {"bar": "missed, with an error in a change of substrate of 0.63 eV, against a bar of 0.40 and 1.31 for predicting no change", "least_change_taken_as_resolved": "0.65 eV"}, "hole barrier": {"bar": "missed, with an error in a change of substrate of 0.80 eV, against a bar of 0.40 and 1.71 for predicting no change", "least_change_taken_as_resolved": "0.8 eV"}}, "failed": {"a barrier's change between two metals on one substrate": "an error of 0.44 eV, against a bar of 0.40 and 0.38 for predicting no change", "work of separation": "an error in a change of 1.04 J/m², against a bar of 0.45 and 0.54 for predicting no change"}}, "known_limit": "Against measurements of liquid metals on crystals with a gap, this method's works of separation did worse than predicting no change. They are those of ideal, clean faces, and can be many times the measured ones, above all on diamond, SiC and nitrides.", "warnings": ["MoO₂ is taken to have no magnetic order, and so has no spin here, whether or not r²SCAN would give it a moment.", "Only those faces of Sr₃SiO₅ that have small cells were tried, so it may have one of lower energy.", "Nothing tests how far the two crystals would react in time, or whether this interface could be grown. Other faces, endings or oxygen contents can give very different values."], "caution": "Some of these results are doubtful; see the notes after them.", "substrate": {"formula": "Sr3SiO5", "space_group": "P4/ncc", "lattice_lengths_A": [6.902, 6.902, 10.787], "face": "(110)", "cells_in_the_ending": 1, "outer_planes_before_relaxing": "Sr₂O₂, Sr₂ at 0.6 Å, O₄ at 1.2 Å, Sr₄Si₄O₄ at 2.4 Å (the cut goes through a plane of Sr₄O₄, and leaves it partly filled, with Sr₂O₂)", "on_the_relaxed_bare_face": "each element's outermost atom lies at a depth of 0.0 Å for O, 0.2 Å for Sr and 2.3 Å for Si", "hse06_gap_eV": 5.61, "r2scan_rvv10_gap_without_spin_orbit_coupling_eV": 4.64, "spin_orbit_coupling_included": true, "bare_ionisation_energy_eV": 4.78, "bare_electron_affinity_eV": -0.83}, "film": {"formula": "MoO2", "space_group": "P4_2/mnm", "lattice_lengths_A": [4.912, 4.912, 2.706], "face": "(100)", "cells_in_the_ending": 1, "outer_planes_before_relaxing": "O, Mo at 1.1 Å, O at 2.1 Å, O at 2.5 Å", "on_the_relaxed_bare_face": "each element's outermost atom lies at a depth of 0.0 Å for O and 1.3 Å for Mo", "note": "The lattice lengths are the unstrained crystal's, and the bare levels the strained film's.", "bare_work_function_eV": 6.27}, "fit": "8 cells of MoO₂(100) on 1 of Sr₃SiO₅(110), with [010] along [1-10], in 105.3 Å² and 264 atoms; the film is strained by −0.3% and −0.6% in the plane and +0.4% along its normal", "values": {"electron_barrier_eV": 3.25, "hole_barrier_eV": 2.36, "work_of_separation_J_per_m2": 1.33, "shortest_distance_across_A": 1.72, "interface_dipole_eV": 3.85}, "standard_errors": {}, "definitions": {"electron_barrier_eV": "The substrate's conduction edge less the Fermi level.", "hole_barrier_eV": "The Fermi level less the substrate's valence edge.", "work_of_separation_J_per_m2": "The energy to part the interface into two relaxed slabs, with the film still strained.", "shortest_distance_across_A": "The shortest distance between an atom of the substrate and one of the film.", "interface_dipole_eV": "How far joining raises the film's levels against the substrate's, from where a common vacuum level puts them."}, "search": ["the learned potential PET-MAD, with D3's dispersion, relaxed 30 placings of 2 pairs of endings, and has a work of separation of 1.24 J/m² for this one", "Sr₃SiO₅ ends, before relaxing and in one cell of its face, in Sr₂O₂, Sr₂ at 0.6 Å, O₄ at 1.2 Å, Sr₄Si₄O₄ at 2.4 Å (the cut goes through a plane of Sr₄O₄, and leaves it partly filled, with Sr₂O₂)", "MoO₂ ends, before relaxing and in one cell of its face, in O, Mo at 1.1 Å, O at 2.1 Å, O at 2.5 Å"], "other_endings": ["in the same DFT with Sr₃SiO₅ ending in Sr, Sr₂O₂ at 0.6 Å, Sr at 1.3 Å, O₄ at 1.8 Å (the cut goes through a plane of Sr₂, and leaves it partly filled, with Sr), which ranks 0.82 J/m² behind: electron barrier 4.98 eV, hole barrier 0.63 eV, dipole +2.96 eV and work of separation 0.53 J/m², with a bare ionisation energy of 3.95 eV for Sr₃SiO₅ and O–Sr nearest across (its joined cell's furthest atom, of O, moved 0.94 Å; less sure, for charge in r²SCAN's own bands and states deep in a bare slab's gap)"], "bonding": "shortest distance across 1.72 Å (Mo–O, the film's atom first); contacts within 1.17 times their covalent radii and 0.7 Å of both atoms' shortest: Mo–O 1.9 per nm² at 1.72–1.85 Å, O–Sr 9.5 per nm² at 2.45–2.77 Å", "structure": {"cell_A": [[9.762, 0.0, 0.0], [0.0, 10.787, 0.0], [0.0, 0.0, 46.08]], "symbols": "Sr Sr O O Sr Sr O O O O O O O O Sr Sr Sr Sr Si Si Si Si O O O O O O O O Sr Sr Sr Sr Sr Sr O O O O Sr Sr O O O O O O O O Sr Sr Sr Sr Si Si Si Si O O O O O O O O Sr Sr Sr Sr Sr Sr O O O O Sr Sr O O O O O O O O Sr Sr Sr Sr Si Si Si Si O O O O O O O O Sr Sr Sr Sr Sr Sr O O O O Sr Sr O O O O O O O O Sr Sr Sr Sr Si Si Si Si O O O O O O O O Sr Sr Sr Sr O O O Mo O O Mo O O Mo O O Mo O O Mo O O Mo O O Mo O O Mo O O Mo O O Mo O O Mo O O Mo O O Mo O O Mo O O Mo O O Mo O O Mo O O Mo O O Mo O O Mo O O Mo O O Mo O O Mo O O Mo O O Mo O O Mo O O Mo O O Mo O O Mo O O Mo O O Mo O O Mo O O Mo O O Mo O O Mo O O Mo O O Mo O O Mo O O Mo O O Mo O", "substrate_atoms": 144, "positions_from_the_learned_potential_A": [[7.37, 10.73, 6.7], [7.28, 5.26, 6.7], [6.82, 2.92, 6.53], [7.82, 8.4, 6.52], [4.75, 2.41, 7.03], [0.11, 7.84, 7.03], [9.66, 4.8, 7.35], [5.17, 6.29, 7.53], [4.97, 10.26, 7.33], [9.49, 0.91, 7.55], [3.81, 4.11, 8.56], [8.55, 6.54, 8.91], [6.09, 1.14, 8.96], [1.08, 9.51, 8.57], [1.77, 2.73, 8.91], [3.11, 8.11, 8.91], [7.97, 2.67, 8.77], [6.67, 8.08, 8.73], [4.85, 0.07, 8.83], [9.75, 10.72, 8.81], [0.02, 5.46, 8.82], [4.9, 5.32, 8.8], [1.35, 6.38, 9.05], [6.3, 4.52, 9.15], [8.35, 9.92, 9.16], [3.52, 1.0, 9.07], [4.49, 6.31, 10.04], [9.68, 4.29, 9.95], [0.39, 0.93, 10.06], [4.95, 9.66, 9.93], [9.72, 8.13, 10.62], [4.92, 2.74, 10.62], [2.45, 0.07, 11.27], [7.27, 10.76, 11.25], [7.37, 5.36, 11.25], [2.43, 5.47, 11.27], [2.43, 2.98, 11.25], [7.24, 7.84, 11.28], [7.4, 2.45, 11.29], [2.45, 8.37, 11.24], [0.0, 2.7, 11.88], [4.88, 8.09, 11.88], [5.13, 4.4, 12.42], [0.25, 6.39, 12.42], [9.51, 9.79, 12.42], [4.63, 0.99, 12.42], [8.49, 4.4, 13.44], [3.61, 6.39, 13.44], [1.27, 0.99, 13.44], [6.15, 9.79, 13.44], [6.69, 2.7, 13.69], [7.95, 8.09, 13.69], [3.07, 2.7, 13.69], [1.81, 8.09, 13.69], [0.0, 0.0, 13.69], [4.88, 0.0, 13.69], [4.88, 5.39, 13.69], [0.0, 5.39, 13.69], [6.15, 6.39, 13.94], [1.27, 4.4, 13.94], [3.61, 9.79, 13.94], [8.49, 0.99, 13.94], [9.51, 6.39, 14.97], [4.63, 4.4, 14.97], [5.13, 0.99, 14.97], [0.25, 9.79, 14.97], [4.88, 8.09, 15.5], [0.0, 2.7, 15.5], [7.32, 0.08, 16.13], [2.44, 10.71, 16.13], [2.44, 5.32, 16.13], [7.32, 5.47, 16.13], [7.32, 2.98, 16.13], [2.44, 7.81, 16.13], [2.44, 2.42, 16.13], [7.32, 8.37, 16.13], [4.88, 2.7, 16.76], [0.0, 8.09, 16.76], [0.25, 4.4, 17.3], [5.13, 6.39, 17.3], [4.63, 9.79, 17.3], [9.51, 0.99, 17.3], [3.61, 4.4, 18.32], [8.49, 6.39, 18.32], [6.15, 0.99, 18.32], [1.27, 9.79, 18.32], [1.81, 2.7, 18.57], [3.07, 8.09, 18.57], [7.95, 2.7, 18.57], [6.69, 8.09, 18.57], [4.88, 0.0, 18.57], [0.0, 0.0, 18.57], [0.0, 5.39, 18.57], [4.88, 5.39, 18.57], [1.27, 6.39, 18.82], [6.15, 4.4, 18.82], [8.49, 9.79, 18.82], [3.61, 0.99, 18.82], [4.63, 6.39, 19.85], [9.51, 4.4, 19.85], [0.25, 0.99, 19.85], [5.13, 9.79, 19.85], [9.73, 8.11, 20.37], [4.93, 2.71, 20.39], [2.44, 0.07, 20.94], [7.26, 10.72, 21.04], [7.38, 5.33, 21.05], [2.42, 5.44, 20.93], [2.5, 2.98, 21.0], [7.36, 7.84, 21.07], [7.3, 2.41, 21.11], [2.37, 8.39, 20.99], [9.75, 2.67, 21.75], [4.88, 8.08, 21.69], [5.23, 4.49, 22.15], [0.21, 6.21, 22.08], [9.37, 9.96, 22.17], [4.66, 0.84, 22.09], [8.36, 4.47, 23.32], [3.43, 6.28, 23.15], [1.48, 0.88, 23.18], [6.25, 9.86, 23.36], [6.63, 2.7, 23.58], [8.08, 8.07, 23.46], [3.17, 2.7, 23.32], [1.73, 8.07, 23.3], [0.04, 0.09, 23.48], [4.85, 10.72, 23.45], [4.86, 5.48, 23.42], [9.76, 5.31, 23.46], [5.95, 6.7, 23.63], [1.12, 4.1, 23.71], [3.73, 9.51, 23.68], [8.77, 1.31, 23.85], [0.19, 6.42, 24.61], [4.6, 4.45, 24.63], [4.64, 0.99, 24.65], [0.35, 9.75, 24.6], [5.4, 8.38, 25.45], [9.3, 2.83, 25.89], [2.43, 10.74, 25.47], [2.41, 5.32, 25.42], [3.67, 8.93, 27.02], [3.45, 3.34, 26.86], [7.26, 4.34, 39.56], [7.09, 2.99, 38.22], [1.04, 4.34, 37.36], [8.44, 2.99, 36.96], [9.5, 4.34, 35.79], [0.82, 2.99, 34.78], [8.13, 4.34, 34.46], [7.07, 2.99, 33.36], [1.13, 4.32, 32.3], [8.42, 2.98, 32.02], [9.55, 4.18, 30.95], [0.86, 2.97, 29.8], [8.18, 4.29, 29.47], [7.04, 3.03, 28.51], [0.98, 4.36, 27.33], [2.38, 4.34, 39.56], [2.21, 2.99, 38.22], [5.92, 4.34, 37.36], [3.56, 2.99, 36.96], [4.61, 4.34, 35.79], [5.7, 2.99, 34.78], [3.25, 4.34, 34.46], [2.19, 2.99, 33.36], [6.02, 4.37, 32.26], [3.6, 3.0, 31.88], [4.64, 4.48, 30.9], [5.58, 3.02, 29.72], [3.25, 4.43, 29.45], [2.36, 3.16, 28.17], [7.28, 4.27, 27.0], [7.26, 7.04, 39.56], [7.09, 5.69, 38.22], [1.04, 7.04, 37.36], [8.44, 5.69, 36.96], [9.5, 7.04, 35.79], [0.82, 5.69, 34.78], [8.13, 7.04, 34.46], [7.07, 5.69, 33.36], [1.12, 7.07, 32.29], [8.49, 5.69, 31.9], [9.52, 7.16, 30.91], [0.67, 5.67, 29.9], [8.1, 7.06, 29.35], [7.08, 5.58, 28.43], [1.95, 6.89, 27.23], [2.38, 7.04, 39.56], [2.21, 5.69, 38.22], [5.92, 7.04, 37.36], [3.56, 5.69, 36.96], [4.61, 7.04, 35.79], [5.7, 5.69, 34.78], [3.25, 7.04, 34.46], [2.19, 5.69, 33.36], [6.02, 7.02, 32.25], [3.53, 5.71, 31.98], [4.61, 6.93, 30.89], [5.69, 5.68, 29.67], [3.2, 7.06, 29.4], [1.97, 5.6, 28.61], [6.6, 7.04, 27.2], [7.26, 9.74, 39.56], [7.09, 8.39, 38.22], [1.04, 9.74, 37.36], [8.44, 8.39, 36.96], [9.5, 9.73, 35.79], [0.82, 8.39, 34.78], [8.13, 9.74, 34.46], [7.07, 8.39, 33.36], [1.13, 9.7, 32.3], [8.41, 8.36, 31.99], [9.54, 9.56, 30.95], [0.86, 8.36, 29.76], [8.2, 9.7, 29.41], [6.96, 8.47, 28.53], [1.17, 9.79, 27.38], [2.38, 9.74, 39.56], [2.21, 8.39, 38.22], [5.92, 9.74, 37.36], [3.56, 8.39, 36.96], [4.61, 9.73, 35.79], [5.7, 8.39, 34.78], [3.25, 9.74, 34.46], [2.19, 8.39, 33.36], [6.03, 9.76, 32.27], [3.63, 8.39, 31.92], [4.64, 9.89, 30.94], [5.58, 8.44, 29.77], [3.21, 9.83, 29.6], [2.44, 8.58, 28.29], [6.92, 9.68, 27.0], [7.26, 1.65, 39.56], [7.09, 0.3, 38.22], [1.04, 1.65, 37.36], [8.44, 0.3, 36.96], [9.5, 1.64, 35.79], [0.82, 0.3, 34.78], [8.13, 1.65, 34.46], [7.07, 0.3, 33.36], [1.12, 1.67, 32.31], [8.5, 0.27, 31.91], [9.53, 1.78, 30.95], [0.7, 0.26, 29.96], [8.11, 1.67, 29.45], [7.11, 0.23, 28.46], [1.42, 1.59, 27.28], [2.38, 1.65, 39.56], [2.21, 0.3, 38.22], [5.92, 1.65, 37.36], [3.56, 0.3, 36.96], [4.61, 1.64, 35.79], [5.7, 0.3, 34.78], [3.25, 1.65, 34.46], [2.19, 0.3, 33.36], [6.01, 1.63, 32.24], [3.53, 0.35, 31.99], [4.62, 1.55, 30.87], [5.7, 0.3, 29.67], [3.24, 1.66, 29.24], [1.94, 0.21, 28.65], [7.17, 1.67, 27.11]], "relaxed_positions_A": [[7.37, 10.73, 6.7], [7.28, 5.26, 6.7], [6.82, 2.92, 6.53], [7.82, 8.4, 6.52], [4.75, 2.41, 7.03], [0.11, 7.84, 7.03], [9.66, 4.8, 7.35], [5.17, 6.29, 7.53], [4.97, 10.26, 7.33], [9.49, 0.91, 7.55], [3.81, 4.11, 8.56], [8.55, 6.54, 8.91], [6.09, 1.14, 8.96], [1.08, 9.51, 8.57], [1.77, 2.73, 8.91], [3.11, 8.11, 8.91], [7.97, 2.67, 8.77], [6.67, 8.08, 8.73], [4.85, 0.07, 8.83], [9.75, 10.72, 8.81], [0.02, 5.46, 8.82], [4.9, 5.32, 8.8], [1.35, 6.38, 9.05], [6.3, 4.52, 9.15], [8.35, 9.92, 9.16], [3.52, 1.0, 9.07], [4.49, 6.31, 10.04], [9.68, 4.29, 9.95], [0.39, 0.93, 10.06], [4.95, 9.66, 9.93], [9.72, 8.13, 10.62], [4.92, 2.74, 10.62], [2.45, 0.07, 11.27], [7.27, 10.76, 11.25], [7.37, 5.36, 11.25], [2.43, 5.47, 11.27], [2.43, 2.98, 11.25], [7.24, 7.84, 11.28], [7.4, 2.45, 11.29], [2.45, 8.37, 11.24], [0.0, 2.7, 11.88], [4.88, 8.09, 11.88], [5.13, 4.4, 12.42], [0.25, 6.39, 12.42], [9.51, 9.79, 12.42], [4.63, 0.99, 12.42], [8.49, 4.4, 13.44], [3.61, 6.39, 13.44], [1.27, 0.99, 13.44], [6.15, 9.79, 13.44], [6.69, 2.7, 13.69], [7.95, 8.09, 13.69], [3.07, 2.7, 13.69], [1.81, 8.09, 13.69], [0.0, 0.0, 13.69], [4.88, 0.0, 13.69], [4.88, 5.39, 13.69], [0.0, 5.39, 13.69], [6.15, 6.39, 13.94], [1.27, 4.4, 13.94], [3.61, 9.79, 13.94], [8.49, 0.99, 13.94], [9.51, 6.39, 14.97], [4.63, 4.4, 14.97], [5.13, 0.99, 14.97], [0.25, 9.79, 14.97], [4.88, 8.09, 15.5], [0.0, 2.7, 15.5], [7.32, 0.08, 16.13], [2.44, 10.71, 16.13], [2.44, 5.32, 16.13], [7.32, 5.47, 16.13], [7.32, 2.98, 16.13], [2.44, 7.81, 16.13], [2.44, 2.42, 16.13], [7.32, 8.37, 16.13], [4.88, 2.7, 16.76], [0.0, 8.09, 16.76], [0.25, 4.4, 17.3], [5.13, 6.39, 17.3], [4.63, 9.79, 17.3], [9.51, 0.99, 17.3], [3.61, 4.4, 18.32], [8.49, 6.39, 18.32], [6.15, 0.99, 18.32], [1.27, 9.79, 18.32], [1.81, 2.7, 18.57], [3.07, 8.09, 18.57], [7.95, 2.7, 18.57], [6.69, 8.09, 18.57], [4.88, 0.0, 18.57], [0.0, 0.0, 18.57], [0.0, 5.39, 18.57], [4.88, 5.39, 18.57], [1.27, 6.39, 18.82], [6.15, 4.4, 18.82], [8.49, 9.79, 18.82], [3.61, 0.99, 18.82], [4.63, 6.39, 19.85], [9.51, 4.4, 19.85], [0.25, 0.99, 19.85], [5.13, 9.79, 19.85], [9.72, 8.1, 20.35], [4.93, 2.71, 20.38], [2.44, 0.07, 20.94], [7.27, 10.72, 21.04], [7.37, 5.31, 21.06], [2.42, 5.44, 20.92], [2.49, 2.97, 21.01], [7.37, 7.84, 21.07], [7.3, 2.43, 21.11], [2.37, 8.37, 20.98], [9.74, 2.67, 21.75], [4.89, 8.08, 21.69], [5.22, 4.48, 22.14], [0.22, 6.19, 22.1], [9.38, 9.95, 22.15], [4.66, 0.86, 22.09], [8.37, 4.47, 23.35], [3.43, 6.27, 23.15], [1.47, 0.86, 23.18], [6.25, 9.88, 23.36], [6.61, 2.69, 23.59], [8.08, 8.06, 23.46], [3.16, 2.7, 23.32], [1.73, 8.07, 23.28], [0.03, 0.08, 23.47], [4.84, 10.73, 23.44], [4.87, 5.48, 23.42], [9.76, 5.3, 23.48], [5.95, 6.7, 23.62], [1.12, 4.09, 23.75], [3.73, 9.51, 23.62], [8.75, 1.3, 23.82], [0.2, 6.42, 24.63], [4.62, 4.44, 24.62], [4.62, 0.99, 24.65], [0.31, 9.73, 24.59], [5.43, 8.43, 25.47], [9.31, 2.86, 25.86], [2.41, 10.69, 25.45], [2.44, 5.35, 25.41], [3.61, 8.9, 26.93], [3.53, 3.48, 26.91], [7.25, 4.36, 39.55], [7.08, 3.01, 38.21], [1.03, 4.36, 37.35], [8.43, 3.01, 36.95], [9.48, 4.36, 35.78], [0.81, 3.01, 34.77], [8.12, 4.36, 34.45], [7.06, 3.01, 33.35], [1.11, 4.33, 32.3], [8.4, 2.99, 31.99], [9.54, 4.19, 30.92], [0.91, 3.0, 29.77], [8.18, 4.3, 29.41], [7.04, 3.01, 28.51], [1.0, 4.34, 27.35], [2.37, 4.36, 39.55], [2.19, 3.01, 38.21], [5.91, 4.36, 37.35], [3.55, 3.01, 36.95], [4.6, 4.36, 35.78], [5.69, 3.01, 34.77], [3.24, 4.36, 34.45], [2.18, 3.01, 33.35], [6.01, 4.38, 32.26], [3.6, 3.02, 31.88], [4.65, 4.5, 30.9], [5.59, 3.02, 29.76], [3.26, 4.43, 29.44], [2.4, 3.13, 28.16], [7.27, 4.3, 27.06], [7.25, 7.06, 39.55], [7.08, 5.71, 38.21], [1.03, 7.06, 37.35], [8.43, 5.71, 36.95], [9.48, 7.06, 35.78], [0.81, 5.71, 34.77], [8.12, 7.06, 34.45], [7.06, 5.71, 33.35], [1.1, 7.09, 32.3], [8.48, 5.7, 31.87], [9.53, 7.2, 30.92], [0.71, 5.7, 29.92], [8.21, 7.08, 29.31], [7.11, 5.69, 28.44], [1.9, 6.85, 27.26], [2.37, 7.06, 39.55], [2.19, 5.71, 38.21], [5.91, 7.06, 37.35], [3.55, 5.71, 36.95], [4.6, 7.06, 35.78], [5.69, 5.71, 34.77], [3.24, 7.06, 34.45], [2.18, 5.71, 33.35], [6.0, 7.03, 32.24], [3.51, 5.71, 31.97], [4.6, 6.93, 30.87], [5.72, 5.7, 29.66], [3.21, 7.03, 29.37], [1.96, 5.58, 28.62], [6.75, 7.09, 27.1], [7.25, 9.76, 39.55], [7.08, 8.41, 38.21], [1.03, 9.76, 37.35], [8.43, 8.4, 36.95], [9.48, 9.75, 35.78], [0.81, 8.4, 34.77], [8.12, 9.75, 34.45], [7.06, 8.41, 33.35], [1.1, 9.72, 32.3], [8.38, 8.39, 31.98], [9.53, 9.58, 30.91], [0.9, 8.38, 29.76], [8.21, 9.73, 29.33], [6.98, 8.4, 28.55], [1.11, 9.77, 27.39], [2.37, 9.76, 39.55], [2.19, 8.41, 38.21], [5.91, 9.76, 37.35], [3.55, 8.4, 36.95], [4.6, 9.75, 35.78], [5.69, 8.4, 34.77], [3.24, 9.75, 34.45], [2.18, 8.41, 33.35], [6.03, 9.78, 32.26], [3.62, 8.4, 31.91], [4.64, 9.91, 30.91], [5.58, 8.42, 29.76], [3.26, 9.83, 29.56], [2.4, 8.59, 28.3], [6.79, 9.71, 27.1], [7.25, 1.66, 39.55], [7.08, 0.32, 38.21], [1.03, 1.67, 37.35], [8.43, 0.31, 36.95], [9.48, 1.66, 35.78], [0.81, 0.31, 34.77], [8.12, 1.66, 34.45], [7.06, 0.32, 33.35], [1.11, 1.69, 32.31], [8.48, 0.3, 31.87], [9.55, 1.81, 30.92], [0.75, 0.27, 29.95], [8.21, 1.71, 29.39], [7.12, 0.33, 28.45], [1.5, 1.58, 27.22], [2.37, 1.66, 39.55], [2.19, 0.32, 38.21], [5.91, 1.67, 37.35], [3.55, 0.31, 36.95], [4.6, 1.66, 35.78], [5.69, 0.31, 34.77], [3.24, 1.66, 34.45], [2.18, 0.32, 33.35], [5.99, 1.64, 32.24], [3.52, 0.35, 31.97], [4.61, 1.56, 30.86], [5.72, 0.34, 29.66], [3.25, 1.63, 29.22], [1.98, 0.18, 28.62], [7.29, 1.71, 27.04]], "largest_force_eV_per_A": 0.104}, "notes_on_the_results": {"warnings": ["Sr₃SiO₅'s bare levels, and so the dipole, are those of its partly filled plane, and may be far from a real surface's. So may the line-up, where the crystals hardly bond.", "The joined cell has rearranged, moving an atom of O in Sr₃SiO₅ by 1.9 Å and an atom of O in MoO₂ by 1.3 Å, and another search could end elsewhere.", "The crystals have begun to react or mix, and the values include that. These atoms have lost at least half of their shortest bonds to their own crystal, and are bonded to the other: 1 O of Sr₃SiO₅ (from Sr to Mo)."]}, "run_times": ["structure search with the learned potential PET-MAD and D3 (264 atoms): 670 s on 16 vCPUs (Intel Xeon).", "r²SCAN+rVV10 potentials and edges of a bulk crystal in our DFT code (36 atoms): 10 s on 16 vCPUs (AMD EPYC).", "HSE06 band edges of a bulk crystal in our DFT code (36 atoms): 8 s on 60 vCPUs (AMD EPYC).", "r²SCAN+rVV10 relaxation of a slab in our DFT code, 5 runs (120 to 264 atoms): 111 to 3,241 s each on 16 vCPUs (AMD EPYC, Intel Xeon).", "r²SCAN+rVV10 single point of a slab in our DFT code, 2 runs (264 atoms): 827 to 919 s each on 60 vCPUs (Intel Xeon).", "r²SCAN+rVV10 single point of a slab in our DFT code, 3 runs (120 to 144 atoms): 139 to 221 s each on 16 vCPUs (AMD EPYC)."]}